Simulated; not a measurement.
{"material": "Pca2₁ ZrO₂(110) on F-43m InAs(110)", "family": "junctions of semiconductors and insulators", "design": {"substrate": "InAs", "film": "ZrO2 Pca2_1", "fit": 1}, "method": "One abrupt interface between two stoichiometric slabs in vacuum, at 0 K, with the film strained to the substrate. Indices are on the axes of each space group's standard setting. Each crystal was relaxed beforehand in r²SCAN+rVV10 in VASP. The learned potential PET-MAD ranked its faces and endings, and with D3 chose the arrangement, and but for magnetic metals and some other magnets set the film's thinning and inner displacements and each slab's far face, which DFT holds as they are. r²SCAN+rVV10 in our DFT code (PAW, 480 eV, dipole correction) relaxed up to 6 Å on each side of the interface, and the same atoms of each slab alone, for up to three pairs of endings. The values are those of the pair with the highest work of separation less the cost of its two cuts, which is the potential's less what the bare slabs gain in DFT. Band edges are those of the unstrained bulk crystals in HSE06, plus any spin–orbit shift from r²SCAN in VASP, lined up by the atoms' potentials in each slab's middle, and followed to the interface along any field there.", "check_against_measurements": {"summary": "The valence offsets were compared with published measurements on 103 pairs, whatever face was measured, and the conduction offsets on 40, many of them derived from measured gaps. They were 0.91 and 0.93 eV off (root mean square). Half of the valence offsets were within 0.38 eV, but 19 missed by over 1 eV, and the worst by 3.9 eV. Sorted afterwards, those with a face that is said to be made neutral by a partly filled plane, or with a warning of a field, did no better than predicting no change, and those with a gap of over 6 eV were about 1.2 eV off. The work and the dipole are unchecked. About a fifth of the library was added after this comparison: most of its magnets, ordered alloys and semimetals, every crystal of over 24 atoms, and those with Pr, Nd or a noble gas.", "properties": {"valence offset": {"bar": "missed, with a mean error in a change of 0.92 eV, against a bar of 0.35 and 1.76 for predicting no change", "least_change_taken_as_resolved": "0.95 eV"}, "conduction offset": {"bar": "missed, with a mean error in a change of 0.70 eV, against a bar of 0.35 and 1.42 for predicting no change", "least_change_taken_as_resolved": "0.95 eV"}}}, "known_limit": "Our DFT code often warns that a k-mesh, which is shifted off Γ, lacks the crystal's symmetry. For 107 bulk crystals with that warning, the HSE06 gaps were within 0.1 eV of VASP's. Its effect on the slabs is untested.", "warnings": ["Nothing tests how far the two crystals would react in time, or whether this interface could be grown. Other faces, endings or oxygen contents can give very different values."], "caution": "Some of these results are doubtful; see the notes after them.", "substrate": {"formula": "InAs", "space_group": "F-43m", "lattice_lengths_A": [6.088, 6.088, 6.088], "face": "(110)", "cells_in_the_ending": 1, "outer_planes_before_relaxing": "InAs, InAs at 2.2 Å", "on_the_relaxed_bare_face": "each element's outermost atom lies at a depth of 0.0 Å for As and 0.7 Å for In", "hse06_gap_eV": 0.29, "r2scan_rvv10_gap_without_spin_orbit_coupling_eV": 0.12, "spin_orbit_coupling_included": true, "bare_ionisation_energy_eV": 5.13, "bare_electron_affinity_eV": 4.84}, "film": {"formula": "ZrO2", "space_group": "Pca2_1", "lattice_lengths_A": [5.272, 5.064, 5.085], "face": "(110)", "cells_in_the_ending": 1, "outer_planes_before_relaxing": "ZrO₃, Zr at 0.4 Å, O at 0.9 Å, O at 1.3 Å", "on_the_relaxed_bare_face": "each element's outermost atom lies at a depth of 0.0 Å for O and 0.5 Å for Zr", "note": "The lattice lengths are the unstrained crystal's, and the bare levels the strained film's.", "hse06_gap_eV": 5.5, "r2scan_rvv10_gap_without_spin_orbit_coupling_eV": 4.39, "spin_orbit_coupling_included": true, "bare_ionisation_energy_eV": 7.12, "bare_electron_affinity_eV": 1.62}, "fit": "2 cells of ZrO₂(110) on 3 of InAs(110), with [1-10] along [1-1-2], in 78.6 Å² and 186 atoms; the film is strained by +3.7% and +2.0% in the plane and −1.6% along its normal", "values": {"valence_offset_eV": -3.44, "conduction_offset_eV": 1.77, "work_of_separation_J_per_m2": 0.73, "shortest_distance_across_A": 2.09, "interface_dipole_eV": -1.45, "alignment": "straddling (type I), with the lower conduction edge in InAs and the higher valence edge in InAs"}, "standard_errors": {}, "definitions": {"valence_offset_eV": "The film's valence edge less the substrate's.", "conduction_offset_eV": "The film's conduction edge less the substrate's.", "work_of_separation_J_per_m2": "The energy to part the interface into two relaxed slabs, with the film still strained.", "shortest_distance_across_A": "The shortest distance between an atom of the substrate and one of the film.", "interface_dipole_eV": "How far joining raises the film's levels against the substrate's, from where a common vacuum level puts them."}, "search": ["the learned potential PET-MAD, with D3's dispersion, relaxed 64 placings of 2 pairs of endings, and has a work of separation of 0.78 J/m² for this one", "InAs ends, before relaxing and in one cell of its face, in InAs, InAs at 2.2 Å", "ZrO₂ ends, before relaxing and in one cell of its face, in ZrO₃, Zr at 0.4 Å, O at 0.9 Å, O at 1.3 Å"], "other_endings": ["in the same DFT with ZrO₂ ending in O, Zr₂O at 0.6 Å, O₂ at 0.9 Å, ZrO₃ at 2.4 Å, which ranks 0.13 J/m² behind: valence offset −3.08 eV, conduction offset +2.13 eV, dipole −0.54 eV and work of separation 0.74 J/m², with a bare ionisation energy of 7.67 eV for ZrO₂ and O–In nearest across (its joined cell's furthest atom, of O, moved 2.01 Å; less sure, for a rearranged joined cell and the start of a reaction or of mixing)"], "bonding": "shortest distance across 2.09 Å (O–In, the film's atom first); contacts within 1.17 times their covalent radii and 0.7 Å of both atoms' shortest: O–In 2.5 per nm² at 2.09–2.20 Å, Zr–As 2.5 per nm² at 2.84–2.87 Å", "structure": {"cell_A": [[4.305, 6.088, 0.0], [-8.609, 6.088, 0.0], [0.0, 0.0, 53.76]], "symbols": "In As In As In As In As In As In As In As In As In As In As In As In As In As In As In As In As In As In As In As In As In As In As In As In As In As In As In As In As In As In As In As In As In As O O O Zr Zr O O Zr Zr O O O O O O Zr Zr O O Zr Zr O O O O O O Zr Zr O O Zr Zr O O O O O O Zr Zr O O Zr Zr O O O O O O Zr Zr O O Zr Zr O O O O O O Zr Zr O O Zr Zr O O O O O O Zr Zr O O Zr Zr O O O O O O Zr Zr O O Zr Zr O O O O O O Zr Zr O O Zr Zr O O O O O O Zr Zr O O Zr Zr O O O", "substrate_atoms": 66, "positions_from_the_learned_potential_A": [[-4.3, 6.52, 7.26], [-2.15, 7.81, 6.52], [-2.14, 9.12, 8.83], [-4.3, 10.64, 8.96], [-4.3, 6.11, 11.11], [-2.15, 7.64, 11.05], [-2.15, 9.13, 13.23], [-4.3, 10.65, 13.23], [-4.3, 6.09, 15.38], [-2.15, 7.61, 15.38], [-2.15, 9.13, 17.53], [-4.3, 4.57, 17.53], [-4.3, 6.09, 19.68], [-2.15, 7.61, 19.68], [-2.15, 9.13, 21.84], [-4.3, 10.65, 21.84], [-4.34, 6.09, 23.95], [-2.17, 7.57, 23.98], [-2.22, 9.01, 26.19], [-4.32, 10.59, 26.02], [-4.5, 6.01, 27.89], [-2.42, 7.57, 28.39], [0.0, 0.43, 7.26], [-6.45, 7.81, 6.52], [-6.45, 9.12, 8.83], [0.01, 4.55, 8.96], [0.0, 0.02, 11.11], [-6.45, 7.64, 11.05], [-6.46, 9.13, 13.23], [0.0, 4.57, 13.23], [-4.3, 12.18, 15.38], [-6.46, 7.61, 15.38], [2.15, 3.04, 17.53], [-4.3, 10.65, 17.53], [0.0, 0.0, 19.68], [-6.46, 7.61, 19.68], [2.15, 3.04, 21.84], [0.0, 4.57, 21.84], [0.01, 0.03, 23.93], [-6.47, 7.65, 23.98], [2.07, 3.09, 26.15], [0.04, 4.76, 26.34], [0.1, 0.37, 27.69], [-6.38, 7.76, 28.33], [0.0, 6.52, 7.26], [-2.15, 1.72, 6.52], [-2.14, 3.03, 8.83], [-4.3, 4.55, 8.96], [0.0, 6.11, 11.11], [-2.15, 1.55, 11.05], [-2.15, 3.04, 13.23], [-4.3, 4.57, 13.23], [-0.0, 6.09, 15.38], [2.15, 7.61, 15.38], [-2.15, 3.04, 17.53], [-0.0, 4.57, 17.53], [0.0, 6.09, 19.68], [2.15, 7.61, 19.68], [-2.15, 3.04, 21.84], [-4.3, 4.57, 21.84], [0.03, 6.1, 24.04], [-2.12, 1.57, 24.03], [-2.03, 3.16, 26.18], [-4.34, 4.37, 25.92], [-0.01, 6.6, 28.45], [-2.0, 1.74, 28.41], [0.29, 5.95, 47.24], [0.51, 2.13, 47.23], [2.49, 4.22, 46.99], [0.24, 7.93, 46.76], [-1.86, 5.21, 46.74], [-2.25, 2.93, 46.72], [3.27, 6.32, 45.91], [1.42, 5.12, 45.5], [-0.62, 2.2, 45.52], [-0.62, 4.46, 45.2], [0.68, 7.16, 45.02], [1.47, 2.85, 45.03], [-1.88, 2.72, 43.71], [2.39, 5.13, 43.67], [0.19, 1.05, 43.5], [-1.94, 4.85, 43.37], [0.26, 8.09, 43.23], [-0.28, 5.94, 42.82], [0.99, 3.17, 42.32], [-0.8, 1.97, 41.86], [1.43, 5.09, 41.74], [1.45, 7.42, 41.64], [-1.66, 3.97, 41.5], [3.5, 5.75, 41.47], [0.18, 5.64, 40.09], [0.15, 1.96, 40.07], [2.24, 3.97, 39.93], [0.12, 7.8, 39.82], [-1.98, 4.87, 39.7], [-2.52, 2.77, 39.24], [3.06, 6.1, 38.73], [1.26, 4.89, 38.27], [-0.81, 1.93, 38.15], [-0.79, 4.25, 38.04], [0.41, 6.89, 37.9], [1.26, 2.59, 37.88], [-2.06, 2.47, 36.5], [2.22, 4.88, 36.47], [-0.0, 0.8, 36.34], [-2.12, 4.64, 36.23], [0.09, 7.79, 36.11], [-0.46, 5.69, 35.65], [0.81, 2.91, 35.16], [-1.01, 1.68, 34.74], [1.25, 4.85, 34.63], [1.27, 7.15, 34.49], [-1.85, 3.69, 34.32], [3.32, 5.54, 34.3], [-0.03, 5.37, 32.97], [-0.11, 1.69, 32.94], [2.06, 3.77, 32.86], [-0.16, 7.46, 32.52], [-2.33, 4.56, 32.63], [-2.78, 2.4, 32.08], [2.84, 5.77, 31.32], [0.89, 4.57, 31.29], [-1.03, 1.83, 31.14], [-1.15, 3.97, 31.08], [0.2, 6.35, 30.58], [0.95, 2.53, 30.83], [-4.02, 8.99, 47.24], [-3.79, 5.17, 47.23], [-1.81, 7.27, 46.99], [-4.07, 10.98, 46.76], [-6.17, 8.25, 46.74], [-6.55, 5.98, 46.72], [-1.03, 9.36, 45.91], [-2.88, 8.17, 45.5], [-4.92, 5.25, 45.52], [-4.92, 7.51, 45.2], [-3.62, 10.2, 45.02], [-2.83, 5.89, 45.03], [-6.19, 5.76, 43.71], [-1.91, 8.18, 43.67], [-4.11, 4.1, 43.5], [-6.24, 7.9, 43.37], [-4.05, 11.13, 43.23], [-4.58, 8.99, 42.82], [-3.31, 6.22, 42.32], [-5.11, 5.01, 41.86], [-2.87, 8.14, 41.74], [-2.85, 10.46, 41.64], [-5.96, 7.01, 41.5], [-0.81, 8.8, 41.47], [-4.12, 8.68, 40.09], [-4.15, 5.0, 40.07], [-2.07, 7.01, 39.93], [-4.19, 10.85, 39.82], [-6.29, 7.91, 39.7], [-6.83, 5.81, 39.24], [-1.25, 9.14, 38.73], [-3.04, 7.93, 38.27], [-5.11, 4.97, 38.15], [-5.09, 7.29, 38.04], [-3.9, 9.93, 37.9], [-3.05, 5.63, 37.88], [-6.36, 5.51, 36.5], [-2.09, 7.93, 36.47], [-4.31, 3.85, 36.34], [-6.42, 7.68, 36.23], [-4.22, 10.83, 36.11], [-4.76, 8.73, 35.65], [-3.42, 5.92, 35.02], [-5.31, 4.79, 34.68], [-3.09, 7.91, 34.56], [-3.0, 10.24, 34.46], [-6.02, 6.78, 34.3], [-1.04, 8.44, 34.21], [-4.3, 8.59, 32.88], [-4.43, 4.63, 32.76], [-2.37, 6.67, 32.54], [-4.5, 10.73, 32.55], [-6.43, 7.71, 32.46], [-7.2, 5.82, 32.11], [-1.32, 8.68, 31.38], [-3.29, 7.94, 31.09], [-5.76, 4.66, 31.07], [-5.08, 6.89, 31.12], [-3.51, 9.9, 30.79], [-4.83, 4.67, 29.43]], "relaxed_positions_A": [[-4.3, 6.52, 7.26], [-2.15, 7.81, 6.52], [-2.14, 9.12, 8.83], [-4.3, 10.64, 8.96], [-4.3, 6.11, 11.11], [-2.15, 7.64, 11.05], [-2.15, 9.13, 13.23], [-4.3, 10.65, 13.23], [-4.3, 6.09, 15.38], [-2.15, 7.61, 15.38], [-2.15, 9.13, 17.53], [-4.3, 4.57, 17.53], [-4.3, 6.09, 19.68], [-2.15, 7.61, 19.68], [-2.15, 9.13, 21.84], [-4.3, 10.65, 21.84], [-4.34, 6.08, 23.95], [-2.17, 7.56, 23.98], [-2.23, 9.01, 26.19], [-4.34, 10.57, 26.03], [-4.48, 6.02, 27.86], [-2.42, 7.58, 28.41], [0.0, 0.43, 7.26], [-6.45, 7.81, 6.52], [-6.45, 9.12, 8.83], [0.01, 4.55, 8.96], [0.0, 0.02, 11.11], [-6.45, 7.64, 11.05], [-6.46, 9.13, 13.23], [0.0, 4.57, 13.23], [-4.3, 12.18, 15.38], [-6.46, 7.61, 15.38], [2.15, 3.04, 17.53], [-4.3, 10.65, 17.53], [0.0, 0.0, 19.68], [-6.46, 7.61, 19.68], [2.15, 3.04, 21.84], [0.0, 4.57, 21.84], [0.0, 0.02, 23.94], [-6.47, 7.64, 23.98], [2.05, 3.04, 26.16], [0.05, 4.77, 26.37], [0.11, 0.32, 27.73], [-6.38, 7.73, 28.34], [0.0, 6.52, 7.26], [-2.15, 1.72, 6.52], [-2.14, 3.03, 8.83], [-4.3, 4.55, 8.96], [0.0, 6.11, 11.11], [-2.15, 1.55, 11.05], [-2.15, 3.04, 13.23], [-4.3, 4.57, 13.23], [0.0, 6.09, 15.38], [2.15, 7.61, 15.38], [-2.15, 3.04, 17.53], [0.0, 4.57, 17.53], [0.0, 6.09, 19.68], [2.15, 7.61, 19.68], [-2.15, 3.04, 21.84], [-4.3, 4.57, 21.84], [0.03, 6.08, 24.05], [-2.12, 1.57, 24.04], [-2.02, 3.15, 26.18], [-4.34, 4.35, 25.92], [-0.01, 6.64, 28.45], [-1.98, 1.73, 28.43], [0.29, 5.98, 47.25], [0.51, 2.16, 47.24], [2.49, 4.25, 47.0], [0.23, 7.96, 46.78], [-1.86, 5.24, 46.76], [-2.25, 2.96, 46.73], [3.27, 6.35, 45.92], [1.42, 5.15, 45.52], [-0.62, 2.23, 45.53], [-0.62, 4.49, 45.21], [0.68, 7.19, 45.04], [1.47, 2.88, 45.04], [-1.89, 2.75, 43.72], [2.39, 5.16, 43.68], [0.19, 1.08, 43.51], [-1.94, 4.89, 43.38], [0.25, 8.12, 43.24], [-0.28, 5.97, 42.84], [0.99, 3.2, 42.34], [-0.81, 2.0, 41.87], [1.43, 5.12, 41.76], [1.45, 7.45, 41.65], [-1.66, 4.0, 41.51], [3.5, 5.79, 41.48], [0.18, 5.67, 40.11], [0.15, 1.99, 40.08], [2.24, 4.0, 39.94], [0.12, 7.83, 39.83], [-1.98, 4.9, 39.71], [-2.52, 2.8, 39.25], [3.06, 6.13, 38.74], [1.26, 4.92, 38.28], [-0.81, 1.96, 38.16], [-0.79, 4.28, 38.05], [0.41, 6.92, 37.92], [1.26, 2.62, 37.89], [-2.06, 2.5, 36.51], [2.22, 4.91, 36.49], [-0.0, 0.83, 36.35], [-2.12, 4.67, 36.24], [0.08, 7.82, 36.12], [-0.46, 5.72, 35.66], [0.81, 2.95, 35.18], [-1.02, 1.71, 34.74], [1.25, 4.88, 34.63], [1.28, 7.17, 34.52], [-1.85, 3.72, 34.34], [3.33, 5.56, 34.32], [-0.03, 5.4, 32.99], [-0.12, 1.72, 32.96], [2.05, 3.81, 32.87], [-0.17, 7.5, 32.5], [-2.33, 4.59, 32.64], [-2.77, 2.44, 32.1], [2.82, 5.81, 31.34], [0.88, 4.62, 31.3], [-1.04, 1.88, 31.14], [-1.15, 4.02, 31.1], [0.18, 6.41, 30.63], [0.94, 2.57, 30.85], [-4.02, 9.03, 47.25], [-3.8, 5.2, 47.24], [-1.81, 7.3, 47.0], [-4.07, 11.01, 46.78], [-6.17, 8.29, 46.76], [-6.56, 6.01, 46.73], [-1.03, 9.39, 45.92], [-2.89, 8.2, 45.52], [-4.92, 5.28, 45.53], [-4.93, 7.54, 45.21], [-3.62, 10.24, 45.04], [-2.83, 5.92, 45.04], [-6.19, 5.79, 43.72], [-1.91, 8.21, 43.68], [-4.11, 4.13, 43.51], [-6.24, 7.93, 43.38], [-4.05, 11.16, 43.24], [-4.58, 9.02, 42.84], [-3.32, 6.25, 42.34], [-5.11, 5.04, 41.87], [-2.88, 8.17, 41.76], [-2.85, 10.49, 41.65], [-5.96, 7.04, 41.51], [-0.81, 8.83, 41.48], [-4.13, 8.71, 40.11], [-4.15, 5.03, 40.08], [-2.07, 7.04, 39.94], [-4.19, 10.88, 39.83], [-6.29, 7.94, 39.71], [-6.83, 5.84, 39.25], [-1.25, 9.17, 38.74], [-3.04, 7.96, 38.28], [-5.12, 5.0, 38.16], [-5.09, 7.32, 38.05], [-3.9, 9.96, 37.92], [-3.05, 5.66, 37.89], [-6.36, 5.55, 36.51], [-2.09, 7.96, 36.49], [-4.31, 3.88, 36.35], [-6.43, 7.71, 36.24], [-4.22, 10.86, 36.12], [-4.76, 8.77, 35.66], [-3.42, 5.96, 35.04], [-5.31, 4.82, 34.68], [-3.09, 7.95, 34.55], [-2.99, 10.26, 34.49], [-6.03, 6.81, 34.31], [-1.04, 8.47, 34.23], [-4.3, 8.64, 32.89], [-4.44, 4.67, 32.77], [-2.38, 6.71, 32.55], [-4.5, 10.77, 32.55], [-6.44, 7.75, 32.47], [-7.21, 5.87, 32.12], [-1.34, 8.74, 31.41], [-3.29, 7.98, 31.08], [-5.75, 4.71, 31.05], [-5.09, 6.93, 31.15], [-3.53, 9.94, 30.79], [-4.78, 4.71, 29.46]], "largest_force_eV_per_A": 0.055}, "notes_on_the_results": {"warnings": ["r²SCAN all but closes InAs's gap, so its edges are less sure.", "The joined cell has rearranged, moving an atom of O in ZrO₂ by 2.1 Å, and another search could end elsewhere.", "The crystals have begun to react or mix, and the values include that. These atoms have lost at least half of their shortest bonds to their own crystal, and are bonded to the other: 1 O of ZrO₂ (from Zr to In)."]}, "run_times": ["structure search with the learned potential PET-MAD and D3 (186 atoms): 648 s on 16 vCPUs (AMD EPYC).", "r²SCAN+rVV10 potentials and edges of a bulk crystal in our DFT code, 2 runs (2 to 12 atoms): 4 to 8 s each on 16 vCPUs (AMD EPYC, Intel Xeon).", "HSE06 band edges of a bulk crystal in our DFT code, 2 runs (2 to 12 atoms): 6 to 8 s each on 16 vCPUs (AMD EPYC).", "r²SCAN+rVV10 relaxation of a slab in our DFT code, 5 runs (66 to 186 atoms): 38 to 1,175 s each on 16 vCPUs (AMD EPYC, Intel Xeon).", "r²SCAN+rVV10 single point of a slab in our DFT code, 5 runs (66 to 186 atoms): 31 to 734 s each on 16 vCPUs (AMD EPYC, Intel Xeon)."]}